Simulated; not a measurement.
{"series": "Solutes and the host's own atoms diffusing along the Σ11 (332)[1-10] symmetric tilt boundary of Al (fcc)", "what_changes": "the moving element", "about": "These values are gathered from the members' own records, and the series may have further members that aren't given here. A pair of members is compared in the methods that have both. The methods disagree on it if two put it in opposite orders, each by more than any stated margin, and it's otherwise too close to tell if one is within that margin. Signs are counted likewise. A percentage is null where the mean size is within the margin. Agreement between methods doesn't show that they're right.", "quantities": [{"quantity": "activation energy in the easiest direction, in eV", "methods_and_checks": ["r²SCAN forms and saddles in the DFT code, from a learned potential's search, with the other methods as single points on those structures, scaled to their own lattices. They're at 0 K, with one defect in a small periodic cell. Each activation energy counts from the lowest state in its own cell, so a boundary that binds the mover can have a higher one than the crystal and still carry more. H, B, C, N and O were made to travel only as interstitials. This sort missed its lab check, of activation energies in metals. Differences between guests in one metal were off by 0.41 eV, or 148% of their measured size. Differences between metals' self-diffusion were off by 0.50 eV, or 54% of their measured size. Most guests' measurements are of the triple product, which includes segregation, and were compared with the route's top over the guest in the perfect crystal. The median of three of our higher-energy boundaries stood for a polycrystal. Each was taken in its easiest direction, though a real polycrystal needs the harder ones too."], "members": [{"member": "H", "r²SCAN": 0.17, "PBEsol": 0.13, "RPBE": 0.16}, {"member": "Mg", "r²SCAN": 0.95, "PBEsol": 0.94, "RPBE": 0.84}, {"member": "Al's own atoms", "r²SCAN": 0.93, "PBEsol": 0.81, "RPBE": 0.74}, {"member": "Si", "r²SCAN": 0.73, "PBEsol": 0.6, "RPBE": 0.54}, {"member": "Ti", "r²SCAN": 1.71, "PBEsol": 1.39, "RPBE": 1.31}, {"member": "Cu", "r²SCAN": 0.66, "PBEsol": 0.58, "RPBE": 0.52}], "agreement": {"margin": 0.05, "all methods": {"on_each_member's_sign": {"agree": 6, "disagree": 0}, "on_each_pair's_order": {"agree": 13, "disagree": 0, "too_close_to_tell": 2}}, "PBEsol against r²SCAN": {"on_each_member's_sign": {"agree": 6, "disagree": 0}, "on_each_pair's_order": {"agree": 13, "disagree": 0, "too_close_to_tell": 2}, "mean_difference": -0.117, "mean_absolute_difference_as_percent_of_the_mean_size": 13.6, "mean_absolute_difference_in_changes_between_members_as_percent_of_their_mean_size": 21.2}, "RPBE against r²SCAN": {"on_each_member's_sign": {"agree": 6, "disagree": 0}, "on_each_pair's_order": {"agree": 13, "disagree": 0, "too_close_to_tell": 2}, "mean_difference": -0.173, "mean_absolute_difference_as_percent_of_the_mean_size": 20.2, "mean_absolute_difference_in_changes_between_members_as_percent_of_their_mean_size": 25.5}}}, {"quantity": "segregation energy of the lowest state, in eV (negative where it's bound)", "methods_and_checks": [{"for": ["H", "Mg", "Si", "Cu"], "about": "r²SCAN forms and saddles in the DFT code, from a learned potential's search, with the other methods as single points on those structures, scaled to their own lattices. They're at 0 K, with one defect in a small periodic cell. Each activation energy counts from the lowest state in its own cell, so a boundary that binds the mover can have a higher one than the crystal and still carry more. H, B, C, N and O were made to travel only as interstitials. This sort missed its lab check, of activation energies in metals. Differences between guests in one metal were off by 0.41 eV, or 148% of their measured size. Differences between metals' self-diffusion were off by 0.50 eV, or 54% of their measured size. Most guests' measurements are of the triple product, which includes segregation, and were compared with the route's top over the guest in the perfect crystal. The median of three of our higher-energy boundaries stood for a polycrystal. Each was taken in its easiest direction, though a real polycrystal needs the harder ones too."}, {"for": ["Ti"], "about": "r²SCAN forms and saddles in the DFT code, from a learned potential's search, with the other methods as single points on those structures, scaled to their own lattices. They're at 0 K, with one defect in a small periodic cell. Each activation energy counts from the lowest state in its own cell, so a boundary that binds the mover can have a higher one than the crystal and still carry more. H, B, C, N and O were made to travel only as interstitials. This sort missed its lab check, of activation energies in metals. Differences between guests in one metal were off by 0.41 eV, or 148% of their measured size. Differences between metals' self-diffusion were off by 0.50 eV, or 54% of their measured size. Most guests' measurements are of the triple product, which includes segregation, and were compared with the route's top over the guest in the perfect crystal. The median of three of our higher-energy boundaries stood for a polycrystal. Each was taken in its easiest direction, though a real polycrystal needs the harder ones too. The perfect crystal's energy, from which a segregation energy counts, is corrected to a cell of 256 sites, by r²SCAN's change there, in every method. Ti in Al still feels its images in these cells. "}], "members": [{"member": "H", "r²SCAN": -0.39, "PBEsol": -0.34, "RPBE": -0.33}, {"member": "Mg", "r²SCAN": -0.25, "PBEsol": -0.23, "RPBE": -0.23}, {"member": "Si", "r²SCAN": -0.31, "PBEsol": -0.25, "RPBE": -0.24}, {"member": "Ti", "r²SCAN": -0.1, "PBEsol": -0.04, "RPBE": -0.03}, {"member": "Cu", "r²SCAN": -0.46, "PBEsol": -0.5, "RPBE": -0.37}], "agreement": {"margin": 0.05, "all methods": {"on_each_member's_sign": {"agree": 4, "disagree": 0, "too_close_to_tell": 1}, "on_each_pair's_order": {"agree": 8, "disagree": 0, "too_close_to_tell": 2}}, "PBEsol against r²SCAN": {"on_each_member's_sign": {"agree": 4, "disagree": 0, "too_close_to_tell": 1}, "on_each_pair's_order": {"agree": 9, "disagree": 0, "too_close_to_tell": 1}, "mean_difference": 0.03, "mean_absolute_difference_as_percent_of_the_mean_size": 15.2, "mean_absolute_difference_in_changes_between_members_as_percent_of_their_mean_size": 27.9}, "RPBE against r²SCAN": {"on_each_member's_sign": {"agree": 4, "disagree": 0, "too_close_to_tell": 1}, "on_each_pair's_order": {"agree": 8, "disagree": 0, "too_close_to_tell": 2}, "mean_difference": 0.062, "mean_absolute_difference_as_percent_of_the_mean_size": 20.5, "mean_absolute_difference_in_changes_between_members_as_percent_of_their_mean_size": 17.4}}}, {"quantity": "activation energy in the easiest direction less the perfect crystal's, in eV", "methods_and_checks": ["r²SCAN forms and saddles in the DFT code, from a learned potential's search, with the other methods as single points on those structures, scaled to their own lattices. They're at 0 K, with one defect in a small periodic cell. Each activation energy counts from the lowest state in its own cell, so a boundary that binds the mover can have a higher one than the crystal and still carry more. H, B, C, N and O were made to travel only as interstitials. This sort missed its lab check, of activation energies in metals. Differences between guests in one metal were off by 0.41 eV, or 148% of their measured size. Differences between metals' self-diffusion were off by 0.50 eV, or 54% of their measured size. Most guests' measurements are of the triple product, which includes segregation, and were compared with the route's top over the guest in the perfect crystal. The median of three of our higher-energy boundaries stood for a polycrystal. Each was taken in its easiest direction, though a real polycrystal needs the harder ones too."], "members": [{"member": "H", "r²SCAN": -0.04, "PBEsol": -0.04, "RPBE": -0.01}, {"member": "Mg", "r²SCAN": -0.49, "PBEsol": -0.39, "RPBE": -0.34}, {"member": "Al's own atoms", "r²SCAN": -0.59, "PBEsol": -0.58, "RPBE": -0.51}, {"member": "Si", "r²SCAN": -0.62, "PBEsol": -0.67, "RPBE": -0.57}, {"member": "Ti", "r²SCAN": -0.62, "PBEsol": -0.87, "RPBE": -0.74}, {"member": "Cu", "r²SCAN": -0.73, "PBEsol": -0.76, "RPBE": -0.62}], "agreement": {"margin": 0.05, "all methods": {"on_each_member's_sign": {"agree": 5, "disagree": 0, "too_close_to_tell": 1}, "on_each_pair's_order": {"agree": 10, "disagree": 1, "too_close_to_tell": 4}}, "PBEsol against r²SCAN": {"on_each_member's_sign": {"agree": 5, "disagree": 0, "too_close_to_tell": 1}, "on_each_pair's_order": {"agree": 11, "disagree": 1, "too_close_to_tell": 3}, "mean_difference": -0.0367, "mean_absolute_difference_as_percent_of_the_mean_size": 14.2, "mean_absolute_difference_in_changes_between_members_as_percent_of_their_mean_size": 50.6}, "RPBE against r²SCAN": {"on_each_member's_sign": {"agree": 5, "disagree": 0, "too_close_to_tell": 1}, "on_each_pair's_order": {"agree": 10, "disagree": 1, "too_close_to_tell": 4}, "mean_difference": 0.05, "mean_absolute_difference_as_percent_of_the_mean_size": 17.5, "mean_absolute_difference_in_changes_between_members_as_percent_of_their_mean_size": 41.9}}}, {"quantity": "activation energy of that mover's dilute flux in the easiest direction less the perfect crystal's, in eV (with the segregation energy counted)", "methods_and_checks": [{"for": ["H", "Mg", "Si", "Cu"], "about": "r²SCAN forms and saddles in the DFT code, from a learned potential's search, with the other methods as single points on those structures, scaled to their own lattices. They're at 0 K, with one defect in a small periodic cell. Each activation energy counts from the lowest state in its own cell, so a boundary that binds the mover can have a higher one than the crystal and still carry more. H, B, C, N and O were made to travel only as interstitials. This sort missed its lab check, of activation energies in metals. Differences between guests in one metal were off by 0.41 eV, or 148% of their measured size. Differences between metals' self-diffusion were off by 0.50 eV, or 54% of their measured size. Most guests' measurements are of the triple product, which includes segregation, and were compared with the route's top over the guest in the perfect crystal. The median of three of our higher-energy boundaries stood for a polycrystal. Each was taken in its easiest direction, though a real polycrystal needs the harder ones too."}, {"for": ["Ti"], "about": "r²SCAN forms and saddles in the DFT code, from a learned potential's search, with the other methods as single points on those structures, scaled to their own lattices. They're at 0 K, with one defect in a small periodic cell. Each activation energy counts from the lowest state in its own cell, so a boundary that binds the mover can have a higher one than the crystal and still carry more. H, B, C, N and O were made to travel only as interstitials. This sort missed its lab check, of activation energies in metals. Differences between guests in one metal were off by 0.41 eV, or 148% of their measured size. Differences between metals' self-diffusion were off by 0.50 eV, or 54% of their measured size. Most guests' measurements are of the triple product, which includes segregation, and were compared with the route's top over the guest in the perfect crystal. The median of three of our higher-energy boundaries stood for a polycrystal. Each was taken in its easiest direction, though a real polycrystal needs the harder ones too. The perfect crystal's energy, from which a segregation energy counts, is corrected to a cell of 256 sites, by r²SCAN's change there, in every method. Ti in Al still feels its images in these cells. "}], "members": [{"member": "H", "r²SCAN": -0.43, "PBEsol": -0.38, "RPBE": -0.34}, {"member": "Mg", "r²SCAN": -0.74, "PBEsol": -0.62, "RPBE": -0.57}, {"member": "Si", "r²SCAN": -0.92, "PBEsol": -0.92, "RPBE": -0.81}, {"member": "Ti", "r²SCAN": -0.72, "PBEsol": -0.92, "RPBE": -0.78}, {"member": "Cu", "r²SCAN": -1.18, "PBEsol": -1.26, "RPBE": -0.99}], "agreement": {"margin": 0.05, "all methods": {"on_each_member's_sign": {"agree": 5, "disagree": 0}, "on_each_pair's_order": {"agree": 8, "disagree": 0, "too_close_to_tell": 2}}, "PBEsol against r²SCAN": {"on_each_member's_sign": {"agree": 5, "disagree": 0}, "on_each_pair's_order": {"agree": 8, "disagree": 0, "too_close_to_tell": 2}, "mean_difference": -0.022, "mean_absolute_difference_as_percent_of_the_mean_size": 11.3, "mean_absolute_difference_in_changes_between_members_as_percent_of_their_mean_size": 45.3}, "RPBE against r²SCAN": {"on_each_member's_sign": {"agree": 5, "disagree": 0}, "on_each_pair's_order": {"agree": 8, "disagree": 0, "too_close_to_tell": 2}, "mean_difference": 0.1, "mean_absolute_difference_as_percent_of_the_mean_size": 15.5, "mean_absolute_difference_in_changes_between_members_as_percent_of_their_mean_size": 34.1}}}]}